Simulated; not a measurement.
{"material": "I4₁md NbP(001) on F-43m LiZnN(110)", "family": "metals on semiconductors and insulators", "design": {"substrate": "LiZnN", "film": "NbP", "fit": 1}, "method": "One abrupt interface between two stoichiometric slabs in vacuum, at 0 K, with the film strained to the substrate. The bulk runs that line the slabs up are on that build too, but HSE06's edges are from an earlier one, and keep the places that they have there against the middle of r²SCAN+rVV10's gap. Indices are on the axes of each space group's standard setting. Each crystal was relaxed beforehand in r²SCAN+rVV10 in VASP. The learned potential PET-MAD ranked its faces and endings, and with D3 chose the arrangement, and but for magnetic metals and some other magnets set the film's thinning and inner displacements and each slab's far face, which DFT holds as they are. On earlier builds of our DFT code (PAW, 480 eV, dipole correction), r²SCAN+rVV10 first relaxed up to 6 Å on each side of the interface, and the same atoms of each slab alone, for up to three pairs of endings. The reported pair is the one that then had the highest work of separation less the cost of its two cuts, which is the potential's less what the bare slabs gain in DFT. The (001) of NbP is cut with its metal outermost. Wherever its bare slab's outer plane isn't yet wholly of P, the method starts that slab again with its outer bilayer slid and turned over, so that each Nb lies over an atom of P in the next bilayer, and each P over one of Nb. The film is then joined to the substrate again. PET-MAD, with D3, tries 48 placings of the two relaxed slabs as rigid bodies, and r²SCAN+rVV10 relaxes the best. That cell ends 1.05 J/m² above the first, so the first is reported. In the reported joined cell, NbP's outer plane is still wholly of Nb. The other bare slab is the search's own, and may not be its lowest. Band edges are those of the unstrained bulk crystals in HSE06, plus any spin–orbit shift, lined up by the atoms' potentials in each slab's middle, and followed to the interface along any field there. The spin–orbit shifts of LiZnN are from r²SCAN in VASP.", "check_against_measurements": {"summary": "The barriers were compared with published measurements on 249 pairs, whatever face was measured and with a pair's two barriers related by its measured gap, and were 0.45 eV off for electrons and 0.53 for holes (root mean square), with the largest misses on wide gaps. Their differences between two substrates under one metal beat predicting none, though for electrons only narrowly without the gaps of over 5 eV, but those between two metals on one substrate didn't: they were 0.44 eV off against 0.38, though 70% of those measured at 0.2 eV or more had the right sign. The works were compared with those of 62 pairs, mostly from liquid drops on ceramics or glass and then raised by 28% (the median by which the solid metals' calculated surface energies exceed their liquids' measured surface tensions), and were 0.76 J/m² too high on average, most of all on nitrides, SiC and diamond, and their differences were worse than predicting none (1.04 against 0.54 J/m²). The dipole is unchecked. Where two metals' barriers were calculated to differ by 0.65 eV or more, the measured difference was typically a third of that, so a ranking of metals is the calculation's, and may not hold in real contacts. The 25 electron barriers that were calculated at 0.6 eV or less, with 1.5 eV or more for holes, were 0.5 eV too low on average. About a fifth of the library was added after this comparison: most of its magnets, ordered alloys and semimetals, every crystal of over 24 atoms, and those with Pr, Nd or a noble gas. Eleven electron barriers with those metals, seven of them Cr's, were then 0.77 eV off, or 0.43 without Cr on BN, which was 2.2 eV too low. Three more were stopped unfinished.", "properties": {"electron barrier": {"bar": "missed, with an error in a change of substrate of 0.63 eV, against a bar of 0.40 and 1.31 for predicting no change", "least_change_taken_as_resolved": "0.65 eV"}, "hole barrier": {"bar": "missed, with an error in a change of substrate of 0.80 eV, against a bar of 0.40 and 1.71 for predicting no change", "least_change_taken_as_resolved": "0.8 eV"}}, "failed": {"a barrier's change between two metals on one substrate": "an error of 0.44 eV, against a bar of 0.40 and 0.38 for predicting no change", "work of separation": "an error in a change of 1.04 J/m², against a bar of 0.45 and 0.54 for predicting no change"}}, "known_limit": "Against measurements of liquid metals on crystals with a gap, this method's works of separation did worse than predicting no change. They are those of ideal, clean faces, and can be many times the measured ones, above all on diamond, SiC and nitrides. Our DFT code often warns that a k-mesh, which is shifted off Γ, lacks the crystal's symmetry. For 107 bulk crystals with that warning, the HSE06 gaps were within 0.1 eV of VASP's. Its effect on the slabs is untested.", "warnings": ["Nothing tests how far the two crystals would react in time, or whether this interface could be grown. Other faces, endings or oxygen contents can give very different values."], "caution": "Some of these results are doubtful; see the notes after them.", "substrate": {"formula": "LiZnN", "space_group": "F-43m", "lattice_lengths_A": [4.86, 4.86, 4.86], "face": "(110)", "cells_in_the_ending": 1, "outer_planes_before_relaxing": "LiZnN, LiZnN at 1.7 Å", "on_the_relaxed_bare_face": "each element's outermost atom lies at a depth of 0.0 Å for Li, 0.4 Å for N and 0.6 Å for Zn", "hse06_gap_eV": 1.9, "r2scan_rvv10_gap_without_spin_orbit_coupling_eV": 1.05, "spin_orbit_coupling_included": true, "bare_ionisation_energy_eV": 4.47, "bare_electron_affinity_eV": 2.57}, "film": {"formula": "NbP", "space_group": "I4_1md", "lattice_lengths_A": [3.334, 3.334, 11.399], "face": "(001)", "cells_in_the_ending": 1, "outer_planes_before_relaxing": "Nb, P at 0.9 Å, Nb at 2.8 Å", "on_the_relaxed_bare_face": "each element's outermost atom lies at a depth of 0.0 Å for P and 0.9 Å for Nb", "note": "The lattice lengths are the unstrained crystal's, and the bare levels the strained film's.", "bare_work_function_eV": 4.57}, "fit": "3 cells of NbP(001) on 2 of LiZnN(110), with [010] along [1-10], in 33.4 Å² and 108 atoms; the film is strained by +3.1% and −2.8% in the plane and +0.0% along its normal", "values": {"electron_barrier_eV": 0.1, "hole_barrier_eV": 1.8, "work_of_separation_J_per_m2": 1.9, "shortest_distance_across_A": 1.97, "interface_dipole_eV": 1.9}, "standard_errors": {"electron_barrier_eV": 0.2, "hole_barrier_eV": 0.2, "interface_dipole_eV": 0.2}, "definitions": {"electron_barrier_eV": "The substrate's conduction edge less the Fermi level.", "hole_barrier_eV": "The Fermi level less the substrate's valence edge.", "work_of_separation_J_per_m2": "The energy to part the interface into two relaxed slabs, with the film still strained.", "shortest_distance_across_A": "The shortest distance between an atom of the substrate and one of the film.", "interface_dipole_eV": "How far joining raises the film's levels against the substrate's, from where a common vacuum level puts them.", "standard_errors": "Rough allowances for tied endings, a field in a slab, charge in r²SCAN's bands or a semimetal's gap on the k-mesh. They aren't statistical, and leave out the method's own error."}, "search": ["the learned potential PET-MAD, with D3's dispersion, relaxed 32 placings, and has a work of separation of 3.57 J/m² for this one, against its own bare slabs", "LiZnN ends, before relaxing and in one cell of its face, in LiZnN, LiZnN at 1.7 Å", "NbP ends, before relaxing and in one cell of its face, in Nb, P at 0.9 Å, Nb at 2.8 Å"], "other_endings": [], "bonding": "shortest distance across 1.97 Å (Nb–N, the film's atom first); contacts within 1.17 times their covalent radii and 0.7 Å of both atoms' shortest: Nb–N 9.0 per nm² at 1.97–2.58 Å, Nb–Zn 12.0 per nm² at 2.68–3.01 Å, P–Li 3.0 per nm² at 2.74 Å, Nb–Li 12.0 per nm² at 2.74–3.23 Å", "structure": {"cell_A": [[3.436, 0.0, 0.0], [0.0, 9.719, 0.0], [0.0, 0.0, 50.4]], "symbols": "Li Zn N Li Zn N Li Zn N Li Zn N Li Zn N Li Zn N Li Zn N Li Zn N Li Zn N Li Zn N Li Zn N Li Zn N Li Zn N Li Zn N Li Zn N Li Zn N Li Zn N Li Zn N Li Zn N Li Zn N Li Zn N Li Zn N Li Zn N Li Zn N Li Zn N Li Zn N P Nb P Nb P Nb P Nb P Nb P Nb P Nb P Nb P Nb P Nb P Nb P Nb P Nb P Nb P Nb", "substrate_atoms": 78, "positions_from_the_learned_potential_A": [[3.43, 0.0, 7.66], [0.0, 2.65, 8.18], [1.72, 3.62, 8.02], [1.72, 2.38, 9.75], [1.72, 4.84, 9.62], [0.0, 1.21, 9.64], [3.44, 4.86, 11.37], [0.0, 2.45, 11.41], [1.72, 3.65, 11.4], [1.72, 2.43, 13.1], [1.72, 0.0, 13.1], [3.44, 1.21, 13.1], [0.0, 0.0, 14.82], [0.0, 2.43, 14.82], [1.72, 3.64, 14.82], [1.72, 2.43, 16.54], [1.72, 0.0, 16.54], [0.0, 1.21, 16.54], [3.44, 0.0, 18.25], [0.0, 2.43, 18.25], [1.72, 3.64, 18.25], [1.72, 2.43, 19.97], [1.72, 0.0, 19.97], [0.0, 1.21, 19.97], [0.0, 0.0, 21.69], [3.44, 2.43, 21.69], [1.72, 3.64, 21.69], [1.72, 2.43, 23.41], [1.72, 4.86, 23.41], [3.44, 1.21, 23.41], [0.0, 9.71, 25.11], [3.44, 2.42, 25.1], [1.72, 3.65, 25.14], [1.72, 2.45, 26.82], [1.72, 0.01, 26.82], [0.0, 1.2, 26.8], [0.0, 9.65, 28.67], [0.0, 2.3, 28.51], [1.72, 3.65, 28.65], [3.43, 4.86, 7.66], [0.0, 7.51, 8.18], [1.72, 8.48, 8.02], [1.72, 7.24, 9.75], [1.72, 9.7, 9.62], [0.0, 6.07, 9.64], [3.44, 0.0, 11.37], [0.0, 7.31, 11.41], [1.72, 8.51, 11.4], [1.72, 7.29, 13.1], [1.72, 4.86, 13.1], [3.44, 6.07, 13.1], [0.0, 4.86, 14.82], [0.0, 7.29, 14.82], [1.72, 8.5, 14.82], [1.72, 7.29, 16.54], [1.72, 4.86, 16.54], [0.0, 6.07, 16.54], [3.44, 4.86, 18.25], [0.0, 7.29, 18.25], [1.72, 8.5, 18.25], [1.72, 7.29, 19.97], [1.72, 4.86, 19.97], [0.0, 6.07, 19.97], [0.0, 4.86, 21.69], [3.44, 7.29, 21.69], [1.72, 8.5, 21.69], [1.72, 7.29, 23.41], [1.72, 9.72, 23.41], [3.44, 6.07, 23.41], [3.44, 4.84, 25.1], [3.44, 7.28, 25.12], [1.72, 8.5, 25.13], [1.72, 7.31, 26.87], [1.72, 4.9, 26.8], [3.44, 6.05, 26.84], [0.0, 4.62, 28.43], [3.44, 6.96, 28.73], [1.72, 8.5, 28.5], [0.01, 6.81, 42.74], [1.73, 5.19, 41.86], [1.72, 6.81, 39.91], [0.01, 5.19, 38.94], [1.72, 8.44, 37.07], [0.01, 6.82, 36.13], [3.43, 8.44, 34.2], [1.72, 6.81, 33.28], [3.43, 6.77, 31.39], [1.72, 5.13, 30.45], [0.01, 3.57, 42.74], [1.73, 1.95, 41.86], [1.72, 3.57, 39.91], [0.01, 1.95, 38.94], [1.72, 5.2, 37.07], [0.01, 3.58, 36.13], [3.44, 5.2, 34.22], [1.72, 3.59, 33.27], [0.0, 3.63, 31.43], [1.72, 2.08, 30.52], [0.01, 0.33, 42.74], [1.73, 8.43, 41.86], [1.72, 0.33, 39.91], [0.01, 8.43, 38.94], [1.72, 1.96, 37.07], [0.01, 0.34, 36.13], [3.44, 1.95, 34.2], [1.72, 0.34, 33.24], [3.43, 0.36, 31.33], [1.72, 8.4, 30.49]], "relaxed_positions_A": [[3.43, 0.0, 7.66], [0.0, 2.65, 8.18], [1.72, 3.62, 8.02], [1.72, 2.38, 9.75], [1.72, 4.84, 9.62], [0.0, 1.21, 9.64], [3.44, 4.86, 11.37], [0.0, 2.45, 11.41], [1.72, 3.65, 11.4], [1.72, 2.43, 13.1], [1.72, 0.0, 13.1], [3.44, 1.21, 13.1], [0.0, 0.0, 14.82], [0.0, 2.43, 14.82], [1.72, 3.64, 14.82], [1.72, 2.43, 16.54], [1.72, 0.0, 16.54], [0.0, 1.21, 16.54], [3.44, 0.0, 18.25], [0.0, 2.43, 18.25], [1.72, 3.64, 18.25], [1.72, 2.43, 19.97], [1.72, 0.0, 19.97], [0.0, 1.21, 19.97], [0.0, 0.0, 21.69], [3.44, 2.43, 21.69], [1.72, 3.64, 21.69], [1.72, 2.43, 23.41], [1.72, 4.86, 23.41], [3.44, 1.21, 23.41], [0.0, 9.72, 25.12], [3.44, 2.43, 25.11], [1.72, 3.65, 25.13], [1.72, 2.47, 26.85], [1.72, 0.05, 26.84], [0.0, 1.22, 26.79], [0.0, 9.66, 28.7], [-0.0, 2.32, 28.55], [1.72, 3.65, 28.63], [3.43, 4.86, 7.66], [0.0, 7.51, 8.18], [1.72, 8.48, 8.02], [1.72, 7.24, 9.75], [1.72, 9.7, 9.62], [0.0, 6.07, 9.64], [3.44, 0.0, 11.37], [0.0, 7.31, 11.41], [1.72, 8.51, 11.4], [1.72, 7.29, 13.1], [1.72, 4.86, 13.1], [3.44, 6.07, 13.1], [0.0, 4.86, 14.82], [0.0, 7.29, 14.82], [1.72, 8.5, 14.82], [1.72, 7.29, 16.54], [1.72, 4.86, 16.54], [0.0, 6.07, 16.54], [3.44, 4.86, 18.25], [0.0, 7.29, 18.25], [1.72, 8.5, 18.25], [1.72, 7.29, 19.97], [1.72, 4.86, 19.97], [0.0, 6.07, 19.97], [0.0, 4.86, 21.69], [3.44, 7.29, 21.69], [1.72, 8.5, 21.69], [1.72, 7.29, 23.41], [1.72, 9.72, 23.41], [3.44, 6.07, 23.41], [3.44, 4.86, 25.11], [3.44, 7.3, 25.13], [1.72, 8.51, 25.13], [1.72, 7.33, 26.89], [1.72, 4.9, 26.81], [3.44, 6.06, 26.83], [-0.0, 4.59, 28.42], [3.44, 6.88, 28.73], [1.72, 8.54, 28.52], [0.0, 6.73, 42.83], [1.72, 5.11, 41.96], [1.72, 6.73, 40.01], [0.0, 5.11, 39.03], [1.72, 8.36, 37.16], [-0.0, 6.74, 36.22], [3.44, 8.37, 34.3], [1.72, 6.74, 33.39], [3.44, 6.69, 31.52], [1.72, 5.14, 30.48], [0.0, 3.49, 42.83], [1.72, 1.87, 41.96], [1.72, 3.49, 40.01], [0.0, 1.87, 39.03], [1.72, 5.12, 37.16], [-0.0, 3.5, 36.22], [3.44, 5.11, 34.3], [1.72, 3.51, 33.32], [-0.0, 3.54, 31.45], [1.72, 1.94, 30.57], [0.0, 0.25, 42.83], [1.72, 8.35, 41.96], [1.72, 0.25, 40.01], [0.0, 8.35, 39.03], [1.72, 1.88, 37.16], [-0.0, 0.26, 36.22], [3.44, 1.87, 34.28], [1.72, 0.24, 33.33], [3.44, 0.27, 31.42], [1.72, 8.28, 30.48]], "largest_force_eV_per_A": 0.041}, "notes_on_the_results": {"warnings": ["The Fermi level has reached r²SCAN's own conduction band, whose carriers hold it back, so the barriers are less sure. The edges are read just behind the relaxed atoms.", "Alone, the slab of NbP has rearranged, moving an atom of Nb by 2.0 Å. Its bare levels are that slab's, and the work is measured against it.", "The new slab is one more start, and not a search of the face's reconstructions, and the second joined cell is one more placing. A lower joined cell would have a higher work, and could have another line-up and dipole. The comparison with measurements had each search's own bare slabs and joined cell, so it doesn't test a work that is found this way."]}, "run_times": ["structure search with the learned potential PET-MAD and D3 (108 atoms): 157 s on 16 vCPUs (AMD EPYC).", "r²SCAN+rVV10 potentials and edges of a bulk crystal in our DFT code (3 atoms): 3 s on 16 vCPUs (AMD EPYC).", "HSE06 band edges of a bulk crystal in our DFT code (3 atoms): 5 s on 16 vCPUs (AMD EPYC).", "r²SCAN+rVV10 relaxation of a slab in our DFT code, 3 runs (30 to 108 atoms): 29 to 382 s each on 16 vCPUs (Intel Xeon).", "r²SCAN+rVV10 single point of a slab in our DFT code, 3 runs (30 to 108 atoms): 27 to 206 s each on 16 vCPUs (Intel Xeon).", "r²SCAN+rVV10 single point of a slab in our DFT code, 3 runs (78 to 108 atoms): 43 to 155 s each on 16 vCPUs (AMD EPYC).", "r²SCAN+rVV10 single point of a slab in our DFT code, 2 runs (30 atoms): 25 to 31 s each on 8 vCPUs (AMD EPYC).", "potentials and band edges of a bulk crystal in our DFT code, in r²SCAN+rVV10 (3 atoms): 3 s on 16 vCPUs (AMD EPYC).", "r²SCAN+rVV10 relaxation of a slab in our DFT code (30 atoms): 57 s on 8 vCPUs (AMD EPYC).", "search of a film's placings with the learned potential PET-MAD and D3 (108 atoms): 43 s on 16 vCPUs (Intel Xeon).", "r²SCAN+rVV10 relaxation of a slab in our DFT code (108 atoms): 409 s on 16 vCPUs (AMD EPYC).", "HSE06 band edges of LiZnN, at listed points and over the zone, in our DFT code (3 atoms): 7 s on 16 vCPUs (AMD EPYC)."]}